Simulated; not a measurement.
{"capacitor": "A film of tetragonal (P4mm) BaTiO₃ (001), 17 cation planes thick, ending in BaO, at the polar bulk's lattice, between Rh-ended RhAl(001) electrodes", "model": "It's a periodic stack at 0 K, which starts as one domain with abrupt, coherent interfaces, though the search may move their outermost anions. One slab of the electrode joins the film's top to the next image's bottom, which shorts the capacitor. The cell's area is 15.7 Å², each plane has 1 of the film's cations, and the electrodes are strained onto it. All but three planes at each face of the film move sideways as one, so in its middle the octahedra can't tilt, nor the film polarise in its plane. Each electrode is centred on the fourfold axis of a simple perovskite's cell, and the stack is held to whatever symmetry it has.", "method": "Plane-wave PAW DFT in VASP 6.6.1 at 520 eV, with 6 irreducible k-points, Gaussian smearing of 0.15 eV and no spin. For each face the learned potential PET-MAD proposed structures, from the registries that keep a simple perovskite's fourfold axis, at one orientation of the electrode. The whole stack's atoms and its third cell vector were then relaxed in r²SCAN+rVV10, with PET-MAD proposing the steps. Every other method is a single point on that structure. A barrier is the distance from the Fermi level to the film's band edge, extrapolated to its outermost cations along the straight line of the electrostatic potential at its middle's atoms, whose slope is the field. In a polar (001) fluorite that line is fitted with a tail from each face, which falls to 31% a plane, so its field is the one that the middle would have without the faces' distortions. r²SCAN+rVV10's edges are those of a crystal that repeats the film's middle, on a Γ-centred mesh and without spin–orbit coupling. Each other method's edges are those, moved by its difference from r²SCAN+rVV10 in the bulk. r²SCAN+rVV10, PBEsol, LDA and RPBE, whose gaps are too small, are each self-consistent in the whole stack, as is TASK, whose gap is wider. The values with HSE06's edges keep r²SCAN+rVV10's potential and Fermi level in the stack. Here HSE06 is also self-consistent in the whole stack, electrode included, on a coarser mesh of 3 irreducible k-points. Its difference from r²SCAN+rVV10 on that mesh is added to r²SCAN+rVV10's values on the usual one. A hybrid isn't reliable in metals, so neither HSE06 value is a reference for the other. As a second code, Quantum ESPRESSO 7.5 repeats PBEsol on the same structure and k-points, with PseudoDojo's norm-conserving pseudopotentials at 84 Ry.", "known_errors": "These ideal interfaces miss our marks against measured ones, which are rough, oxidised and full of defects. Our 52 barriers with HSE06's edges are a mean of 0.6 eV (28%) off, counting three that we couldn't calculate as wholly wrong, and their changes between electrodes 0.47 eV (94%), with 71% of signs right. In GaN the Fermi level always came out too near the valence band, by up to 1.2 eV. In our own tests, HSE06 in the whole stack differed from its edges alone by a mean of 0.15 eV, and by up to 0.7 (25%). An electrode twice as thick moved two stacks' barriers by up to 0.07 eV (3%), and Quantum ESPRESSO matched VASP's PBEsol barriers to a mean of 0.01 eV (under 1%). Faces of nearly the same energy can have very different barriers, and the search can miss a lower one. Between HfO₂, Hf₀.₅Zr₀.₅O₂ and ZrO₂ on one electrode, beyond the usual shift between those films, 30% of the barriers differed by over 0.25 eV (14% of their mean), and the worst by 2.5 eV, which can reverse the change on switching. So such a difference may come from the face that was found, and not from the film or electrode.", "numerical_checks": "The relaxation took 6 DFT points, and left a largest force of 0.020 eV/Å. A single point with spin ended with moments of up to 0.28 µB, on Rh, and an energy 0.010 eV a cell lower. A finer k-mesh moves PBEsol's barriers by up to 0.021 eV (1.2% of its gap), and the voltage across the film from 0.090 to 0.114 V (by 27%). Spin moves r²SCAN+rVV10's barriers by up to 0.012 eV (0.5% of its gap), and the voltage across the film from 0.044 to 0.027 V (by 39%).", "doubts": ["The electrode is strained by up to 5.7%.", "Some of these results are doubtful; see the notes after them."], "the_film's_bulk": {"lattice": "stress-free", "atoms_in_its_cell": 5, "that_cell's_r²SCAN+rVV10_edges_A": [3.965, 3.965, 4.061], "angles_deg": [90.0, 90.0, 90.0], "gaps_eV": {"r²SCAN+rVV10": 2.23, "PBEsol": 1.83, "LDA": 1.78, "RPBE": 1.91, "TASK": 2.62, "HSE06": 3.33}, "the_polar_phase's_r²SCAN+rVV10_polarisation_across_the_film_uC_per_cm2": 34.4, "its_PBEsol_optical_permittivity": 5.65}, "the_electrodes": {"crystal": "CsCl-type RhAl", "face": "Rh-ended RhAl(001)", "r²SCAN+rVV10_bulk_a_b_c_A": [2.975, 2.975, 2.975], "principal_strains_to_fit_the_film_percent": [-5.7, -5.7], "atomic_planes": 7, "atoms_in_its_first_plane": {"Rh": 2}}, "outcome_polarised_upwards": "It stays polar, with 102% of the bulk's polarisation across its middle.", "barriers_at_the_bottom_and_top_eV": {"HSE06's edges on r²SCAN+rVV10's line-up": {"for_electrons": [0.82, 0.86], "for_holes": [2.52, 2.47]}, "r²SCAN+rVV10": {"for_electrons": [0.42, 0.47], "for_holes": [1.8, 1.76]}, "PBEsol": {"for_electrons": [0.32, 0.41], "for_holes": [1.51, 1.42]}, "LDA": {"for_electrons": [0.28, 0.33], "for_holes": [1.5, 1.45]}, "RPBE": {"for_electrons": [0.37, 0.43], "for_holes": [1.54, 1.48]}, "TASK": {"for_electrons": [0.56, 0.5], "for_holes": [2.07, 2.13]}, "HSE06 in the whole stack": {"for_electrons": [0.97, 0.91], "for_holes": [2.36, 2.42]}, "PBEsol in Quantum ESPRESSO": {"for_electrons": [0.31, 0.43], "for_holes": [1.52, 1.39]}}, "upward_field_in_the_film_MV_per_cm": {"r²SCAN+rVV10": 0.1, "PBEsol": 0.3, "LDA": 0.2, "RPBE": 0.2, "TASK": -0.2, "HSE06 in the whole stack": -0.2, "PBEsol in Quantum ESPRESSO": 0.4}, "barriers_on_the_coarser_mesh_eV": {"r²SCAN+rVV10": {"for_electrons": [0.44, 0.42], "for_holes": [1.79, 1.81]}, "HSE06": {"for_electrons": [0.99, 0.86], "for_holes": [2.35, 2.47]}}, "notes_on_the_results": {"doubts": ["In this stack, in LDA a band edge at a face is within 0.3 eV of the Fermi level or past it, which may pin that method there."]}, "run_times": ["search for an interface's structure with the learned potential PET-MAD, 2 runs (31 atoms): 24 to 27 s each on 8 vCPUs (Intel Xeon).", "first relaxation of a capacitor with the learned potential PET-MAD (56 atoms): 13 s on 8 vCPUs (Intel Xeon).", "PBEsol single points of a capacitor, and of a crystal that repeats its film's middle, in Quantum ESPRESSO (56 atoms): 822 s on 32 vCPUs (AMD EPYC)."]}